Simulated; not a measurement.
{"series": "Thermal ALD from MoH2Cp2 and NH3", "what_changes": "the film or its face", "about": "These values are gathered from the members' own records, and the series may have further members that aren't given here. A pair of members is compared in the methods that have both. The methods disagree on it if two put it in opposite orders, each by more than any stated margin, and it's otherwise too close to tell if one is within that margin. Signs are counted likewise. A percentage is null where the mean size is within the margin. Agreement between methods doesn't show that they're right.", "quantities": [{"quantity": "the lowest temperature at which one dose of the precursor by itself leaves a C atom a nm² in broken ligands, in K", "methods_and_checks": ["Our own mean-field simulations of thermal ALD on one face of the film, every 25 °C from 50 to 650 °C, with rate constants from plane-wave DFT: rev-vdW-DF2's structures and vibrations, and each functional's single points. Doses are 10 Pa of the precursor for 2 s and 100 Pa of each co-reactant for 10 s. optB88-vdW is close kin to rev-vdW-DF2, and RPBE has no dispersion, which can give a molecule a false barrier to landing. The model has only the film's own surface and buries free carbon only where a quantity says so, so it can miss the decomposition that ends a real window. It assumes that by-products never return, so that an uphill cycle can run, that a dose of Si or B limits itself, and that just one layer of a compound film can react in a cycle, and mixes freely. It also assumes that H and a co-reactant's own species don't crowd the precursor's, though in DFT's layers they do. Many windows rest on that, so a note gives rev-vdW-DF2's value with shared crowding where it differs. Each cycle has its own list of steps, whose choice can change a carbon-bearing precursor's growth hundreds of times, and decide whether there is any. A full layer can jam, since a step's products need their whole size in it, which can give a false lack of growth. Growth can be very sensitive to those sizes: making one residue 7% smaller cut one cycle's a hundredfold, and giving fragments that differ only in H their own sizes, in place of one, moved some onsets by over 200 K, in several functionals alike. Growth counts as the film's where it's near its composition, the precursor doesn't go on depositing with its residues, and no one foreign solid stays favoured, with over one atom a nm² of its foreign elements on the face, through all the doses (in unlimited growth, the precursor's) of the last cycle, or of most of the last ones where they swing. One usually is after some dose, so a real film may be impure. Growth doesn't count as self-limited where a longer dose of the precursor, or of a co-reactant with Al or Zn, was found to raise the deposit steeply, to several layers. All four functionals put every checked deposition from a halide, a carbonyl or RuO4 too far uphill, by about half of its enthalpy's mean size, so a lack of growth, or etching, may be false even where they agree. This model missed our pass mark against published processes (70% of each outcome right, and temperatures within 50 K, better than guessing their median and 75% in order). So did an earlier version, whose cases guided its changes. It ran at its own doses, on flat faces, and is fitted to no case, but wasn't built blind to any. Growth counted, self-limited or not, at any temperature that the paper tried, unless one foreign solid stayed favoured. The figures are rev-vdW-DF2's. Its new cases are too few for a pass. Of 6 processes that grew the metal, it grew it in 3, but all of those are just old cases with one more dose. In 6 that grew an oxide or a nitride, it grew no metal, but nothing else either. For 7 precursors, its temperatures of decomposition were a mean 219 K from the published ones (42% of the absolute temperature; +162 K with its sign), or 120 K (23%; +40 K) if their carbon can become graphite, against 85 K for guessing their median. Many of the published ones are only upper bounds, and one is disputed. On the old cases, which are no test of the changes, it grew the metal in 19 of the 24 that did (RPBE in 4, and rev-vdW-DF2 in 2 if every adsorbate crowds every other), and wrongly in 3 of the 11 that didn't. It was off by 78 K (16%; +58 K) in 18 lowest reported temperatures of growth, against 47 K for guessing, and by 267 K (50%; +255 K) in 8 of decomposition, or 126 K (24%; +37 K) with graphite, against 86 K. Temperatures outside 50 to 650 °C count as those ends, and without graphite 9 of the 15 precursors didn't decompose below 650 °C. Most of the processes that grew the metal burn the ligands of Ru, Rh or Ir, and none confirms the model's growth from a chloride, or of a silicide or an aluminide. The model also missed our pass mark on published processes for Co, Cu, Ni, Pt, W and four nitrides, with no silicide or aluminide among them. They were listed beforehand, but the model was then changed after runs on closely related cycles, and a few weren't calculated. In rev-vdW-DF2 it grew the metal in 13 of 15 that did (7 if every adsorbate crowds every other, and 4 in RPBE), though two of those were only a Cu precursor's own decomposition. The count stayed at 13 until more of nitrogen's steps were added, which made it 14, but that came after these results had been seen, so the gain is no test. It grew the metal in just 2 of 12 more that had been set aside as poorer tests. It grew a conducting nitride in 2 of 10 that did, and only from 450 °C. Of 28 that gave an oxide, another nitride or nothing, it wrongly grew the conductor in 11 (4 with that crowding), and nothing in 14. With O₂ or O₃ as the only co-reactant, all 12 processes of Co, Cu, Ni and W really gave oxides, but it gave the metal in 7. It was off by a mean 122 K (23% of the absolute temperature; +89 K with its sign) in 11 lowest reported temperatures of growth, most of all on the nitrides, against 79 K for guessing their median. In 11 temperatures of decomposition, many only bounds and none on Cu or Ni, it was off by 264 K (51%; +264 K), or 135 K (26%; +84 K) with graphite, against 66 K. Those figures count as 650 °C the 2 that didn't grow below that, and the 7 that didn't decompose (1 with graphite)."], "members": [{"member": "Mo(110)", "note": "Perhaps lower in rev-vdW-DF2, r²SCAN+rVV10, optB88-vdW and RPBE. As the precursor lands, a ligand already lets go of much of its hold on the metal, so its binding includes that, and its first barriers aren't those of the whole molecule. Whether a search finds such a form is partly chance, and can make similar precursors' binding differ by over 2 eV. The precursor's carbon has no sink in the model's main runs, so any that stays shuts the face, and limits the growth by assumption. A lack of deposition by the precursor alone, or a window's upper end, is therefore no sign that it's stable. In the other limit, if its carbon can also become graphite with no barrier, which may be too easy, the precursor alone first goes on depositing at 75 °C in rev-vdW-DF2. Only bare C atoms and chains become graphite, so any other fragments can jam the face, and delay that by over 100 K.", "rev-vdW-DF2": 323.0, "r²SCAN+rVV10": 323.0, "optB88-vdW": 323.0, "RPBE": 323.0}, {"member": "Mo(111)", "note": "Perhaps lower in rev-vdW-DF2, r²SCAN+rVV10, optB88-vdW and RPBE. With shared crowding, 373 K. As the precursor lands, a ligand already lets go of much of its hold on the metal, so its binding includes that, and its first barriers aren't those of the whole molecule. Whether a search finds such a form is partly chance, and can make similar precursors' binding differ by over 2 eV. The precursor's carbon has no sink in the model's main runs, so any that stays shuts the face, and limits the growth by assumption. A lack of deposition by the precursor alone, or a window's upper end, is therefore no sign that it's stable. In the other limit, if its carbon can also become graphite with no barrier, which may be too easy, the precursor alone first goes on depositing at 125 °C in rev-vdW-DF2. Only bare C atoms and chains become graphite, so any other fragments can jam the face, and delay that by over 100 K.", "rev-vdW-DF2": 323.0, "r²SCAN+rVV10": 323.0, "optB88-vdW": 323.0, "RPBE": 323.0}, {"member": "Mo(321)", "note": "Perhaps lower in rev-vdW-DF2, r²SCAN+rVV10, optB88-vdW and RPBE. In the model all sites are alike, and each fragment and top has the best place that was found, so on this face every site can act as the step's edge, and the terraces have no paths of their own. As the precursor lands, a ligand already lets go of much of its hold on the metal, so its binding includes that, and its first barriers aren't those of the whole molecule. Whether a search finds such a form is partly chance, and can make similar precursors' binding differ by over 2 eV. The precursor's carbon has no sink in the model's main runs, so any that stays shuts the face, and limits the growth by assumption. A lack of deposition by the precursor alone, or a window's upper end, is therefore no sign that it's stable. In the other limit, if its carbon can also become graphite with no barrier, which may be too easy, the precursor alone first goes on depositing at 150 °C in rev-vdW-DF2. Only bare C atoms and chains become graphite, so any other fragments can jam the face, and delay that by over 100 K. Near or below the simulated amounts of C*, DFT's layers rebuild the face or react, so their saturation is unsure, and a real face may go on reacting.", "rev-vdW-DF2": 323.0, "r²SCAN+rVV10": 323.0, "optB88-vdW": 323.0, "RPBE": 323.0}, {"member": "β-Mo₂N(001)", "note": "Perhaps lower in rev-vdW-DF2, r²SCAN+rVV10, optB88-vdW and RPBE. On a nitride the model has only some of the states through which a real cycle may run, and the metal has to lose its halogens and organic ligands before it joins the film. That can decide the outcome, so a lack of growth may be false. As the precursor lands, a ligand already lets go of much of its hold on the metal, so its binding includes that, and its first barriers aren't those of the whole molecule. Whether a search finds such a form is partly chance, and can make similar precursors' binding differ by over 2 eV. The precursor's carbon has no sink in the model's main runs, so any that stays shuts the face, and limits the growth by assumption. A lack of deposition by the precursor alone, or a window's upper end, is therefore no sign that it's stable. In the other limit, if its carbon can also become graphite with no barrier, which may be too easy, the precursor alone first goes on depositing at 300 °C in rev-vdW-DF2. Only bare C atoms and chains become graphite, so any other fragments can jam the face, and delay that by over 100 K. Near or below the simulated amounts of C*, DFT's layers rebuild the face or react, so their saturation is unsure, and a real face may go on reacting.", "rev-vdW-DF2": 323.0, "r²SCAN+rVV10": 323.0, "optB88-vdW": 323.0, "RPBE": 323.0}], "agreement": {"margin": 25.0, "all methods but RPBE": {"on_each_member's_sign": {"agree": 4, "disagree": 0}, "on_each_pair's_order": {"agree": 0, "disagree": 0, "too_close_to_tell": 6}}, "all methods": {"on_each_member's_sign": {"agree": 4, "disagree": 0}, "on_each_pair's_order": {"agree": 0, "disagree": 0, "too_close_to_tell": 6}}, "r²SCAN+rVV10 against rev-vdW-DF2": {"on_each_member's_sign": {"agree": 4, "disagree": 0}, "on_each_pair's_order": {"agree": 0, "disagree": 0, "too_close_to_tell": 6}, "mean_difference": 0.0, "mean_absolute_difference_as_percent_of_the_mean_size": 0.0, "mean_absolute_difference_in_changes_between_members_as_percent_of_their_mean_size": null}, "optB88-vdW against rev-vdW-DF2": {"on_each_member's_sign": {"agree": 4, "disagree": 0}, "on_each_pair's_order": {"agree": 0, "disagree": 0, "too_close_to_tell": 6}, "mean_difference": 0.0, "mean_absolute_difference_as_percent_of_the_mean_size": 0.0, "mean_absolute_difference_in_changes_between_members_as_percent_of_their_mean_size": null}, "RPBE against rev-vdW-DF2": {"on_each_member's_sign": {"agree": 4, "disagree": 0}, "on_each_pair's_order": {"agree": 0, "disagree": 0, "too_close_to_tell": 6}, "mean_difference": 0.0, "mean_absolute_difference_as_percent_of_the_mean_size": 0.0, "mean_absolute_difference_in_changes_between_members_as_percent_of_their_mean_size": null}}}, {"quantity": "the lowest temperature at which the precursor by itself goes on depositing if its carbon can also become graphite with no barrier, in K", "methods_and_checks": ["Our own mean-field simulations of thermal ALD on one face of the film, every 25 °C from 50 to 650 °C, with rate constants from plane-wave DFT: rev-vdW-DF2's structures and vibrations, and each functional's single points. Doses are 10 Pa of the precursor for 2 s and 100 Pa of each co-reactant for 10 s. optB88-vdW is close kin to rev-vdW-DF2, and RPBE has no dispersion, which can give a molecule a false barrier to landing. The model has only the film's own surface and buries free carbon only where a quantity says so, so it can miss the decomposition that ends a real window. It assumes that by-products never return, so that an uphill cycle can run, that a dose of Si or B limits itself, and that just one layer of a compound film can react in a cycle, and mixes freely. It also assumes that H and a co-reactant's own species don't crowd the precursor's, though in DFT's layers they do. Many windows rest on that, so a note gives rev-vdW-DF2's value with shared crowding where it differs. Each cycle has its own list of steps, whose choice can change a carbon-bearing precursor's growth hundreds of times, and decide whether there is any. A full layer can jam, since a step's products need their whole size in it, which can give a false lack of growth. Growth can be very sensitive to those sizes: making one residue 7% smaller cut one cycle's a hundredfold, and giving fragments that differ only in H their own sizes, in place of one, moved some onsets by over 200 K, in several functionals alike. Growth counts as the film's where it's near its composition, the precursor doesn't go on depositing with its residues, and no one foreign solid stays favoured, with over one atom a nm² of its foreign elements on the face, through all the doses (in unlimited growth, the precursor's) of the last cycle, or of most of the last ones where they swing. One usually is after some dose, so a real film may be impure. Growth doesn't count as self-limited where a longer dose of the precursor, or of a co-reactant with Al or Zn, was found to raise the deposit steeply, to several layers. All four functionals put every checked deposition from a halide, a carbonyl or RuO4 too far uphill, by about half of its enthalpy's mean size, so a lack of growth, or etching, may be false even where they agree. This model missed our pass mark against published processes (70% of each outcome right, and temperatures within 50 K, better than guessing their median and 75% in order). So did an earlier version, whose cases guided its changes. It ran at its own doses, on flat faces, and is fitted to no case, but wasn't built blind to any. Growth counted, self-limited or not, at any temperature that the paper tried, unless one foreign solid stayed favoured. The figures are rev-vdW-DF2's. Its new cases are too few for a pass. Of 6 processes that grew the metal, it grew it in 3, but all of those are just old cases with one more dose. In 6 that grew an oxide or a nitride, it grew no metal, but nothing else either. For 7 precursors, its temperatures of decomposition were a mean 219 K from the published ones (42% of the absolute temperature; +162 K with its sign), or 120 K (23%; +40 K) if their carbon can become graphite, against 85 K for guessing their median. Many of the published ones are only upper bounds, and one is disputed. On the old cases, which are no test of the changes, it grew the metal in 19 of the 24 that did (RPBE in 4, and rev-vdW-DF2 in 2 if every adsorbate crowds every other), and wrongly in 3 of the 11 that didn't. It was off by 78 K (16%; +58 K) in 18 lowest reported temperatures of growth, against 47 K for guessing, and by 267 K (50%; +255 K) in 8 of decomposition, or 126 K (24%; +37 K) with graphite, against 86 K. Temperatures outside 50 to 650 °C count as those ends, and without graphite 9 of the 15 precursors didn't decompose below 650 °C. Most of the processes that grew the metal burn the ligands of Ru, Rh or Ir, and none confirms the model's growth from a chloride, or of a silicide or an aluminide. The model also missed our pass mark on published processes for Co, Cu, Ni, Pt, W and four nitrides, with no silicide or aluminide among them. They were listed beforehand, but the model was then changed after runs on closely related cycles, and a few weren't calculated. In rev-vdW-DF2 it grew the metal in 13 of 15 that did (7 if every adsorbate crowds every other, and 4 in RPBE), though two of those were only a Cu precursor's own decomposition. The count stayed at 13 until more of nitrogen's steps were added, which made it 14, but that came after these results had been seen, so the gain is no test. It grew the metal in just 2 of 12 more that had been set aside as poorer tests. It grew a conducting nitride in 2 of 10 that did, and only from 450 °C. Of 28 that gave an oxide, another nitride or nothing, it wrongly grew the conductor in 11 (4 with that crowding), and nothing in 14. With O₂ or O₃ as the only co-reactant, all 12 processes of Co, Cu, Ni and W really gave oxides, but it gave the metal in 7. It was off by a mean 122 K (23% of the absolute temperature; +89 K with its sign) in 11 lowest reported temperatures of growth, most of all on the nitrides, against 79 K for guessing their median. In 11 temperatures of decomposition, many only bounds and none on Cu or Ni, it was off by 264 K (51%; +264 K), or 135 K (26%; +84 K) with graphite, against 66 K. Those figures count as 650 °C the 2 that didn't grow below that, and the 7 that didn't decompose (1 with graphite)."], "members": [{"member": "Mo(110)", "note": "With shared crowding, 473 K. As the precursor lands, a ligand already lets go of much of its hold on the metal, so its binding includes that, and its first barriers aren't those of the whole molecule. Whether a search finds such a form is partly chance, and can make similar precursors' binding differ by over 2 eV. The precursor's carbon has no sink in the model's main runs, so any that stays shuts the face, and limits the growth by assumption. A lack of deposition by the precursor alone, or a window's upper end, is therefore no sign that it's stable. In the other limit, if its carbon can also become graphite with no barrier, which may be too easy, the precursor alone first goes on depositing at 75 °C in rev-vdW-DF2. Only bare C atoms and chains become graphite, so any other fragments can jam the face, and delay that by over 100 K.", "rev-vdW-DF2": 348.0, "r²SCAN+rVV10": 373.0, "optB88-vdW": 448.0, "RPBE": 373.0}, {"member": "Mo(111)", "note": "With shared crowding, 473 K. As the precursor lands, a ligand already lets go of much of its hold on the metal, so its binding includes that, and its first barriers aren't those of the whole molecule. Whether a search finds such a form is partly chance, and can make similar precursors' binding differ by over 2 eV. The precursor's carbon has no sink in the model's main runs, so any that stays shuts the face, and limits the growth by assumption. A lack of deposition by the precursor alone, or a window's upper end, is therefore no sign that it's stable. In the other limit, if its carbon can also become graphite with no barrier, which may be too easy, the precursor alone first goes on depositing at 125 °C in rev-vdW-DF2. Only bare C atoms and chains become graphite, so any other fragments can jam the face, and delay that by over 100 K.", "rev-vdW-DF2": 398.0, "r²SCAN+rVV10": 423.0, "optB88-vdW": 423.0, "RPBE": 448.0}, {"member": "Mo(321)", "note": "In the model all sites are alike, and each fragment and top has the best place that was found, so on this face every site can act as the step's edge, and the terraces have no paths of their own. As the precursor lands, a ligand already lets go of much of its hold on the metal, so its binding includes that, and its first barriers aren't those of the whole molecule. Whether a search finds such a form is partly chance, and can make similar precursors' binding differ by over 2 eV. The precursor's carbon has no sink in the model's main runs, so any that stays shuts the face, and limits the growth by assumption. A lack of deposition by the precursor alone, or a window's upper end, is therefore no sign that it's stable. In the other limit, if its carbon can also become graphite with no barrier, which may be too easy, the precursor alone first goes on depositing at 150 °C in rev-vdW-DF2. Only bare C atoms and chains become graphite, so any other fragments can jam the face, and delay that by over 100 K. Near or below the simulated amounts of C*, DFT's layers rebuild the face or react, so their saturation is unsure, and a real face may go on reacting.", "rev-vdW-DF2": 423.0, "r²SCAN+rVV10": 473.0, "optB88-vdW": 448.0, "RPBE": 498.0}, {"member": "β-Mo₂N(001)", "note": "On a nitride the model has only some of the states through which a real cycle may run, and the metal has to lose its halogens and organic ligands before it joins the film. That can decide the outcome, so a lack of growth may be false. As the precursor lands, a ligand already lets go of much of its hold on the metal, so its binding includes that, and its first barriers aren't those of the whole molecule. Whether a search finds such a form is partly chance, and can make similar precursors' binding differ by over 2 eV. The precursor's carbon has no sink in the model's main runs, so any that stays shuts the face, and limits the growth by assumption. A lack of deposition by the precursor alone, or a window's upper end, is therefore no sign that it's stable. In the other limit, if its carbon can also become graphite with no barrier, which may be too easy, the precursor alone first goes on depositing at 300 °C in rev-vdW-DF2. Only bare C atoms and chains become graphite, so any other fragments can jam the face, and delay that by over 100 K. Near or below the simulated amounts of C*, DFT's layers rebuild the face or react, so their saturation is unsure, and a real face may go on reacting.", "rev-vdW-DF2": 573.0, "r²SCAN+rVV10": 573.0, "optB88-vdW": 573.0, "RPBE": 548.0}], "agreement": {"margin": 25.0, "all methods but RPBE": {"on_each_member's_sign": {"agree": 4, "disagree": 0}, "on_each_pair's_order": {"agree": 3, "disagree": 0, "too_close_to_tell": 3}}, "all methods": {"on_each_member's_sign": {"agree": 4, "disagree": 0}, "on_each_pair's_order": {"agree": 3, "disagree": 0, "too_close_to_tell": 3}}, "r²SCAN+rVV10 against rev-vdW-DF2": {"on_each_member's_sign": {"agree": 4, "disagree": 0}, "on_each_pair's_order": {"agree": 5, "disagree": 0, "too_close_to_tell": 1}, "mean_difference": 25.0, "mean_absolute_difference_as_percent_of_the_mean_size": 5.7, "mean_absolute_difference_in_changes_between_members_as_percent_of_their_mean_size": 21.4}, "optB88-vdW against rev-vdW-DF2": {"on_each_member's_sign": {"agree": 4, "disagree": 0}, "on_each_pair's_order": {"agree": 3, "disagree": 0, "too_close_to_tell": 3}, "mean_difference": 37.5, "mean_absolute_difference_as_percent_of_the_mean_size": 8.6, "mean_absolute_difference_in_changes_between_members_as_percent_of_their_mean_size": 42.9}, "RPBE against rev-vdW-DF2": {"on_each_member's_sign": {"agree": 4, "disagree": 0}, "on_each_pair's_order": {"agree": 5, "disagree": 0, "too_close_to_tell": 1}, "mean_difference": 31.2, "mean_absolute_difference_as_percent_of_the_mean_size": 10.0, "mean_absolute_difference_in_changes_between_members_as_percent_of_their_mean_size": 46.4}}}, {"quantity": "the width of the film's window of self-limited growth up to 400 °C, in K (25 for each temperature in it)", "methods_and_checks": ["Our own mean-field simulations of thermal ALD on one face of the film, every 25 °C from 50 to 650 °C, with rate constants from plane-wave DFT: rev-vdW-DF2's structures and vibrations, and each functional's single points. Doses are 10 Pa of the precursor for 2 s and 100 Pa of each co-reactant for 10 s. optB88-vdW is close kin to rev-vdW-DF2, and RPBE has no dispersion, which can give a molecule a false barrier to landing. The model has only the film's own surface and buries free carbon only where a quantity says so, so it can miss the decomposition that ends a real window. It assumes that by-products never return, so that an uphill cycle can run, that a dose of Si or B limits itself, and that just one layer of a compound film can react in a cycle, and mixes freely. It also assumes that H and a co-reactant's own species don't crowd the precursor's, though in DFT's layers they do. Many windows rest on that, so a note gives rev-vdW-DF2's value with shared crowding where it differs. Each cycle has its own list of steps, whose choice can change a carbon-bearing precursor's growth hundreds of times, and decide whether there is any. A full layer can jam, since a step's products need their whole size in it, which can give a false lack of growth. Growth can be very sensitive to those sizes: making one residue 7% smaller cut one cycle's a hundredfold, and giving fragments that differ only in H their own sizes, in place of one, moved some onsets by over 200 K, in several functionals alike. Growth counts as the film's where it's near its composition, the precursor doesn't go on depositing with its residues, and no one foreign solid stays favoured, with over one atom a nm² of its foreign elements on the face, through all the doses (in unlimited growth, the precursor's) of the last cycle, or of most of the last ones where they swing. One usually is after some dose, so a real film may be impure. Growth doesn't count as self-limited where a longer dose of the precursor, or of a co-reactant with Al or Zn, was found to raise the deposit steeply, to several layers. All four functionals put every checked deposition from a halide, a carbonyl or RuO4 too far uphill, by about half of its enthalpy's mean size, so a lack of growth, or etching, may be false even where they agree. This model missed our pass mark against published processes (70% of each outcome right, and temperatures within 50 K, better than guessing their median and 75% in order). So did an earlier version, whose cases guided its changes. It ran at its own doses, on flat faces, and is fitted to no case, but wasn't built blind to any. Growth counted, self-limited or not, at any temperature that the paper tried, unless one foreign solid stayed favoured. The figures are rev-vdW-DF2's. Its new cases are too few for a pass. Of 6 processes that grew the metal, it grew it in 3, but all of those are just old cases with one more dose. In 6 that grew an oxide or a nitride, it grew no metal, but nothing else either. For 7 precursors, its temperatures of decomposition were a mean 219 K from the published ones (42% of the absolute temperature; +162 K with its sign), or 120 K (23%; +40 K) if their carbon can become graphite, against 85 K for guessing their median. Many of the published ones are only upper bounds, and one is disputed. On the old cases, which are no test of the changes, it grew the metal in 19 of the 24 that did (RPBE in 4, and rev-vdW-DF2 in 2 if every adsorbate crowds every other), and wrongly in 3 of the 11 that didn't. It was off by 78 K (16%; +58 K) in 18 lowest reported temperatures of growth, against 47 K for guessing, and by 267 K (50%; +255 K) in 8 of decomposition, or 126 K (24%; +37 K) with graphite, against 86 K. Temperatures outside 50 to 650 °C count as those ends, and without graphite 9 of the 15 precursors didn't decompose below 650 °C. Most of the processes that grew the metal burn the ligands of Ru, Rh or Ir, and none confirms the model's growth from a chloride, or of a silicide or an aluminide. The model also missed our pass mark on published processes for Co, Cu, Ni, Pt, W and four nitrides, with no silicide or aluminide among them. They were listed beforehand, but the model was then changed after runs on closely related cycles, and a few weren't calculated. In rev-vdW-DF2 it grew the metal in 13 of 15 that did (7 if every adsorbate crowds every other, and 4 in RPBE), though two of those were only a Cu precursor's own decomposition. The count stayed at 13 until more of nitrogen's steps were added, which made it 14, but that came after these results had been seen, so the gain is no test. It grew the metal in just 2 of 12 more that had been set aside as poorer tests. It grew a conducting nitride in 2 of 10 that did, and only from 450 °C. Of 28 that gave an oxide, another nitride or nothing, it wrongly grew the conductor in 11 (4 with that crowding), and nothing in 14. With O₂ or O₃ as the only co-reactant, all 12 processes of Co, Cu, Ni and W really gave oxides, but it gave the metal in 7. It was off by a mean 122 K (23% of the absolute temperature; +89 K with its sign) in 11 lowest reported temperatures of growth, most of all on the nitrides, against 79 K for guessing their median. In 11 temperatures of decomposition, many only bounds and none on Cu or Ni, it was off by 264 K (51%; +264 K), or 135 K (26%; +84 K) with graphite, against 66 K. Those figures count as 650 °C the 2 that didn't grow below that, and the 7 that didn't decompose (1 with graphite)."], "members": [{"member": "Mo(110)", "note": "As the precursor lands, a ligand already lets go of much of its hold on the metal, so its binding includes that, and its first barriers aren't those of the whole molecule. Whether a search finds such a form is partly chance, and can make similar precursors' binding differ by over 2 eV. The precursor's carbon has no sink in the model's main runs, so any that stays shuts the face, and limits the growth by assumption. A lack of deposition by the precursor alone, or a window's upper end, is therefore no sign that it's stable. In the other limit, if its carbon can also become graphite with no barrier, which may be too easy, the precursor alone first goes on depositing at 75 °C in rev-vdW-DF2. Only bare C atoms and chains become graphite, so any other fragments can jam the face, and delay that by over 100 K.", "rev-vdW-DF2": 0.0, "r²SCAN+rVV10": 0.0, "optB88-vdW": 0.0, "RPBE": 0.0}, {"member": "Mo(111)", "note": "As the precursor lands, a ligand already lets go of much of its hold on the metal, so its binding includes that, and its first barriers aren't those of the whole molecule. Whether a search finds such a form is partly chance, and can make similar precursors' binding differ by over 2 eV. The precursor's carbon has no sink in the model's main runs, so any that stays shuts the face, and limits the growth by assumption. A lack of deposition by the precursor alone, or a window's upper end, is therefore no sign that it's stable. In the other limit, if its carbon can also become graphite with no barrier, which may be too easy, the precursor alone first goes on depositing at 125 °C in rev-vdW-DF2. Only bare C atoms and chains become graphite, so any other fragments can jam the face, and delay that by over 100 K. Near or below the simulated amounts of N*, DFT's layers rebuild the face or react, so their saturation is unsure, and a real face may go on reacting.", "rev-vdW-DF2": 0.0, "r²SCAN+rVV10": 0.0, "optB88-vdW": 0.0, "RPBE": 0.0}, {"member": "Mo(321)", "note": "In the model all sites are alike, and each fragment and top has the best place that was found, so on this face every site can act as the step's edge, and the terraces have no paths of their own. As the precursor lands, a ligand already lets go of much of its hold on the metal, so its binding includes that, and its first barriers aren't those of the whole molecule. Whether a search finds such a form is partly chance, and can make similar precursors' binding differ by over 2 eV. The precursor's carbon has no sink in the model's main runs, so any that stays shuts the face, and limits the growth by assumption. A lack of deposition by the precursor alone, or a window's upper end, is therefore no sign that it's stable. In the other limit, if its carbon can also become graphite with no barrier, which may be too easy, the precursor alone first goes on depositing at 150 °C in rev-vdW-DF2. Only bare C atoms and chains become graphite, so any other fragments can jam the face, and delay that by over 100 K. Near or below the simulated amounts of C* and N*, DFT's layers rebuild the face or react, so their saturation is unsure, and a real face may go on reacting.", "rev-vdW-DF2": 0.0, "r²SCAN+rVV10": 0.0, "optB88-vdW": 0.0, "RPBE": 0.0}, {"member": "β-Mo₂N(001)", "note": "On a nitride the model has only some of the states through which a real cycle may run, and the metal has to lose its halogens and organic ligands before it joins the film. That can decide the outcome, so a lack of growth may be false. In rev-vdW-DF2 a deposit of another composition grows at 625 to 650 °C, which doesn't count as the film. At 625 °C the solids gain 0.93 N for each Mo. As the precursor lands, a ligand already lets go of much of its hold on the metal, so its binding includes that, and its first barriers aren't those of the whole molecule. Whether a search finds such a form is partly chance, and can make similar precursors' binding differ by over 2 eV. The precursor's carbon has no sink in the model's main runs, so any that stays shuts the face, and limits the growth by assumption. A lack of deposition by the precursor alone, or a window's upper end, is therefore no sign that it's stable. In the other limit, if its carbon can also become graphite with no barrier, which may be too easy, the precursor alone first goes on depositing at 300 °C in rev-vdW-DF2. Only bare C atoms and chains become graphite, so any other fragments can jam the face, and delay that by over 100 K. Near or below the simulated amounts of C* and N*, DFT's layers rebuild the face or react, so their saturation is unsure, and a real face may go on reacting.", "rev-vdW-DF2": 0.0, "r²SCAN+rVV10": 0.0, "optB88-vdW": 0.0, "RPBE": 0.0}], "agreement": {"margin": 25.0, "all methods but RPBE": {"on_each_member's_sign": {"agree": 0, "disagree": 0, "too_close_to_tell": 4}, "on_each_pair's_order": {"agree": 0, "disagree": 0, "too_close_to_tell": 6}}, "all methods": {"on_each_member's_sign": {"agree": 0, "disagree": 0, "too_close_to_tell": 4}, "on_each_pair's_order": {"agree": 0, "disagree": 0, "too_close_to_tell": 6}}, "r²SCAN+rVV10 against rev-vdW-DF2": {"on_each_member's_sign": {"agree": 0, "disagree": 0, "too_close_to_tell": 4}, "on_each_pair's_order": {"agree": 0, "disagree": 0, "too_close_to_tell": 6}, "mean_difference": 0.0, "mean_absolute_difference_as_percent_of_the_mean_size": null, "mean_absolute_difference_in_changes_between_members_as_percent_of_their_mean_size": null}, "optB88-vdW against rev-vdW-DF2": {"on_each_member's_sign": {"agree": 0, "disagree": 0, "too_close_to_tell": 4}, "on_each_pair's_order": {"agree": 0, "disagree": 0, "too_close_to_tell": 6}, "mean_difference": 0.0, "mean_absolute_difference_as_percent_of_the_mean_size": null, "mean_absolute_difference_in_changes_between_members_as_percent_of_their_mean_size": null}, "RPBE against rev-vdW-DF2": {"on_each_member's_sign": {"agree": 0, "disagree": 0, "too_close_to_tell": 4}, "on_each_pair's_order": {"agree": 0, "disagree": 0, "too_close_to_tell": 6}, "mean_difference": 0.0, "mean_absolute_difference_as_percent_of_the_mean_size": null, "mean_absolute_difference_in_changes_between_members_as_percent_of_their_mean_size": null}}}]}